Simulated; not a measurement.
{"series": "The 180° wall on (110), with the tetragonal pattern reversed and the polar layers in register, moving so that the threefold oxygens pass through the cations' plane, into the next tetrahedron along c, with a proton bound to O, with a charge of +1, at (0.25, 0.75, 0.25) of the non-polar parent's cell, in a supercell of 216 sites", "what_changes": "the crystal", "about": "These values are gathered from the members' own records, and the series may have further members that aren't given here. A pair of members is compared in the methods that have both. The methods disagree on it if two put it in opposite orders, each by more than any stated margin, and it's otherwise too close to tell if one is within that margin. Signs are counted likewise. A percentage is null where the mean size is within the margin. Agreement between methods doesn't show that they're right.", "quantities": [{"quantity": "the defect's binding energy to the wall, in eV", "methods_and_checks": ["Plane-wave PAW DFT at 0 K in the DFT code. The structures are r²SCAN+rVV10's, and the other methods are single points on those, scaled to their own lattices. No measured binding energy was found. In cells of 1.5 to 2.25 times the area, those of 54 cases in wurtzites changed on average by 7% of their mean size (one more took another form), three in PbTiO₃ by 27% and nine in HfO₂ by 23%."], "members": [{"member": "HfO₂", "note": "The clean barrier in this cell is 20% above that of the same wall in its narrowest cell, for equal areas.", "r²SCAN+rVV10": 0.154, "r²SCAN": 0.155, "PBEsol": 0.153, "LDA": 0.165, "HSE06": 0.163}, {"member": "Hf₀.₅Zr₀.₅O₂ (ordered, in planes that alternate along c)", "note": "The clean barrier in this cell is 20% above that of the same wall in its narrowest cell, for equal areas.", "r²SCAN+rVV10": 0.148, "r²SCAN": 0.149, "PBEsol": 0.142, "LDA": 0.153, "HSE06": 0.156}], "agreement": {"margin": 0.02, "all methods": {"on_each_member's_sign": {"agree": 2, "disagree": 0}, "on_each_pair's_order": {"agree": 0, "disagree": 0, "too_close_to_tell": 1}}, "r²SCAN against r²SCAN+rVV10": {"on_each_member's_sign": {"agree": 2, "disagree": 0}, "on_each_pair's_order": {"agree": 0, "disagree": 0, "too_close_to_tell": 1}, "mean_difference": 0.001, "mean_absolute_difference_as_percent_of_the_mean_size": 0.7, "mean_absolute_difference_in_changes_between_members_as_percent_of_their_mean_size": null}, "PBEsol against r²SCAN+rVV10": {"on_each_member's_sign": {"agree": 2, "disagree": 0}, "on_each_pair's_order": {"agree": 0, "disagree": 0, "too_close_to_tell": 1}, "mean_difference": -0.0035, "mean_absolute_difference_as_percent_of_the_mean_size": 2.3, "mean_absolute_difference_in_changes_between_members_as_percent_of_their_mean_size": null}, "LDA against r²SCAN+rVV10": {"on_each_member's_sign": {"agree": 2, "disagree": 0}, "on_each_pair's_order": {"agree": 0, "disagree": 0, "too_close_to_tell": 1}, "mean_difference": 0.008, "mean_absolute_difference_as_percent_of_the_mean_size": 5.3, "mean_absolute_difference_in_changes_between_members_as_percent_of_their_mean_size": null}, "HSE06 against r²SCAN+rVV10": {"on_each_member's_sign": {"agree": 2, "disagree": 0}, "on_each_pair's_order": {"agree": 0, "disagree": 0, "too_close_to_tell": 1}, "mean_difference": 0.0085, "mean_absolute_difference_as_percent_of_the_mean_size": 5.6, "mean_absolute_difference_in_changes_between_members_as_percent_of_their_mean_size": null}}}, {"quantity": "the barrier of the step through the defect, as the mean of its two directions, less the clean wall's, in eV", "methods_and_checks": ["Plane-wave PAW DFT at 0 K in the DFT code. The structures are r²SCAN+rVV10's, and the other methods are single points on those, scaled to their own lattices. These barriers are for a periodic cell, and none has been checked against a measurement. In AlN eight defects' effects on one changed by 100% of their mean size, on average, in a cell of twice the area."], "members": [{"member": "HfO₂", "note": "The clean barrier in this cell is 20% above that of the same wall in its narrowest cell, for equal areas. Band 1 has more humps than its images resolve, so a lower form or path may have been missed. Switching carries the defect along, and a wall that leaves it behind wasn't calculated.", "r²SCAN+rVV10": 0.004, "r²SCAN": -0.003, "PBEsol": 0.0, "LDA": 0.008, "HSE06": -0.004}, {"member": "Hf₀.₅Zr₀.₅O₂ (ordered, in planes that alternate along c)", "note": "The clean barrier in this cell is 20% above that of the same wall in its narrowest cell, for equal areas. Switching carries the defect along, and a wall that leaves it behind wasn't calculated.", "r²SCAN+rVV10": -0.029, "r²SCAN": -0.035, "PBEsol": -0.028, "LDA": -0.026, "HSE06": -0.027}], "agreement": {"margin": 0.02, "all methods": {"on_each_member's_sign": {"agree": 1, "disagree": 0, "too_close_to_tell": 1}, "on_each_pair's_order": {"agree": 1, "disagree": 0}}, "r²SCAN against r²SCAN+rVV10": {"on_each_member's_sign": {"agree": 1, "disagree": 0, "too_close_to_tell": 1}, "on_each_pair's_order": {"agree": 1, "disagree": 0}, "mean_difference": -0.0065, "mean_absolute_difference_as_percent_of_the_mean_size": null, "mean_absolute_difference_in_changes_between_members_as_percent_of_their_mean_size": 3.0}, "PBEsol against r²SCAN+rVV10": {"on_each_member's_sign": {"agree": 1, "disagree": 0, "too_close_to_tell": 1}, "on_each_pair's_order": {"agree": 1, "disagree": 0}, "mean_difference": -0.0015, "mean_absolute_difference_as_percent_of_the_mean_size": null, "mean_absolute_difference_in_changes_between_members_as_percent_of_their_mean_size": 15.2}, "LDA against r²SCAN+rVV10": {"on_each_member's_sign": {"agree": 1, "disagree": 0, "too_close_to_tell": 1}, "on_each_pair's_order": {"agree": 1, "disagree": 0}, "mean_difference": 0.0035, "mean_absolute_difference_as_percent_of_the_mean_size": null, "mean_absolute_difference_in_changes_between_members_as_percent_of_their_mean_size": 3.0}, "HSE06 against r²SCAN+rVV10": {"on_each_member's_sign": {"agree": 1, "disagree": 0, "too_close_to_tell": 1}, "on_each_pair's_order": {"agree": 1, "disagree": 0}, "mean_difference": -0.003, "mean_absolute_difference_as_percent_of_the_mean_size": null, "mean_absolute_difference_in_changes_between_members_as_percent_of_their_mean_size": 30.3}}}, {"quantity": "the highest climb to pass the defect, in the harder direction, less the clean wall's barrier, in eV", "methods_and_checks": ["Plane-wave PAW DFT at 0 K in the DFT code. The structures are r²SCAN+rVV10's, and the other methods are single points on those, scaled to their own lattices. These barriers are for a periodic cell, and none has been checked against a measurement. In AlN eight defects' effects on one changed by 100% of their mean size, on average, in a cell of twice the area."], "members": [{"member": "HfO₂", "note": "The clean barrier in this cell is 20% above that of the same wall in its narrowest cell, for equal areas. Band 1 has more humps than its images resolve, so a lower form or path may have been missed. Switching carries the defect along, and a wall that leaves it behind wasn't calculated.", "r²SCAN+rVV10": 0.155, "r²SCAN": 0.156, "PBEsol": 0.153, "LDA": 0.166, "HSE06": 0.164}, {"member": "Hf₀.₅Zr₀.₅O₂ (ordered, in planes that alternate along c)", "note": "The clean barrier in this cell is 20% above that of the same wall in its narrowest cell, for equal areas. Switching carries the defect along, and a wall that leaves it behind wasn't calculated.", "r²SCAN+rVV10": 0.148, "r²SCAN": 0.149, "PBEsol": 0.142, "LDA": 0.154, "HSE06": 0.157}], "agreement": {"margin": 0.02, "all methods": {"on_each_member's_sign": {"agree": 2, "disagree": 0}, "on_each_pair's_order": {"agree": 0, "disagree": 0, "too_close_to_tell": 1}}, "r²SCAN against r²SCAN+rVV10": {"on_each_member's_sign": {"agree": 2, "disagree": 0}, "on_each_pair's_order": {"agree": 0, "disagree": 0, "too_close_to_tell": 1}, "mean_difference": 0.001, "mean_absolute_difference_as_percent_of_the_mean_size": 0.7, "mean_absolute_difference_in_changes_between_members_as_percent_of_their_mean_size": null}, "PBEsol against r²SCAN+rVV10": {"on_each_member's_sign": {"agree": 2, "disagree": 0}, "on_each_pair's_order": {"agree": 0, "disagree": 0, "too_close_to_tell": 1}, "mean_difference": -0.004, "mean_absolute_difference_as_percent_of_the_mean_size": 2.6, "mean_absolute_difference_in_changes_between_members_as_percent_of_their_mean_size": null}, "LDA against r²SCAN+rVV10": {"on_each_member's_sign": {"agree": 2, "disagree": 0}, "on_each_pair's_order": {"agree": 0, "disagree": 0, "too_close_to_tell": 1}, "mean_difference": 0.0085, "mean_absolute_difference_as_percent_of_the_mean_size": 5.6, "mean_absolute_difference_in_changes_between_members_as_percent_of_their_mean_size": null}, "HSE06 against r²SCAN+rVV10": {"on_each_member's_sign": {"agree": 2, "disagree": 0}, "on_each_pair's_order": {"agree": 0, "disagree": 0, "too_close_to_tell": 1}, "mean_difference": 0.009, "mean_absolute_difference_as_percent_of_the_mean_size": 5.9, "mean_absolute_difference_in_changes_between_members_as_percent_of_their_mean_size": null}}}]}